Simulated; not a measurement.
{"material": "Pbca PdSe₂(001) on P-43n Ag₃PO₄(100)", "family": "junctions of semiconductors and insulators", "design": {"substrate": "Ag3PO4", "film": "PdSe2", "fit": 1}, "method": "One abrupt interface between two stoichiometric slabs in vacuum, at 0 K, with the film strained to the substrate. Indices are on the axes of each space group's standard setting. Each crystal was relaxed beforehand in r²SCAN+rVV10 in VASP. The learned potential PET-MAD ranked its faces and endings, and with D3 chose the arrangement, and but for magnetic metals and some other magnets set the film's thinning and inner displacements and each slab's far face, which DFT holds as they are. r²SCAN+rVV10 in our DFT code (PAW, 480 eV, dipole correction) relaxed up to 6 Å on each side of the interface, and the same atoms of each slab alone, for up to three pairs of endings. The values are those of the pair with the highest work of separation less the cost of its two cuts, which is the potential's less what the bare slabs gain in DFT. Band edges are those of the unstrained bulk crystals in HSE06, plus any spin–orbit shift, lined up by the atoms' potentials in each slab's middle, and followed to the interface along any field there. The spin–orbit shifts of PdSe₂ are HSE06's own, on that build. They're how far the whole zone's edges move, against the mean potential, when the coupling is turned on. The spin–orbit shifts of Ag₃PO₄ are from r²SCAN in VASP.", "check_against_measurements": {"summary": "The valence offsets were compared with published measurements on 103 pairs, whatever face was measured, and the conduction offsets on 40, many of them derived from measured gaps. They were 0.91 and 0.93 eV off (root mean square). Half of the valence offsets were within 0.38 eV, but 19 missed by over 1 eV, and the worst by 3.9 eV. Sorted afterwards, those with a face that is said to be made neutral by a partly filled plane, or with a warning of a field, did no better than predicting no change, and those with a gap of over 6 eV were about 1.2 eV off. The work and the dipole are unchecked. About a fifth of the library was added after this comparison: most of its magnets, ordered alloys and semimetals, every crystal of over 24 atoms, and those with Pr, Nd or a noble gas.", "properties": {"valence offset": {"bar": "missed, with a mean error in a change of 0.92 eV, against a bar of 0.35 and 1.76 for predicting no change", "least_change_taken_as_resolved": "0.95 eV"}, "conduction offset": {"bar": "missed, with a mean error in a change of 0.70 eV, against a bar of 0.35 and 1.42 for predicting no change", "least_change_taken_as_resolved": "0.95 eV"}}}, "warnings": ["Nothing tests how far the two crystals would react in time, or whether this interface could be grown. Other faces, endings or oxygen contents can give very different values."], "caution": "Some of these results are doubtful; see the notes after them.", "substrate": {"formula": "Ag3PO4", "space_group": "P-43n", "lattice_lengths_A": [5.982, 5.982, 5.982], "face": "(100)", "cells_in_the_ending": 2, "outer_planes_before_relaxing": "Ag, O₄ at 0.6 Å, Ag₄P₂ at 1.5 Å, O₄ at 2.4 Å", "on_the_relaxed_bare_face": "each element's outermost atom lies at a depth of 0.0 Å for Ag, 0.2 Å for O and 1.0 Å for P", "hse06_gap_eV": 1.77, "r2scan_rvv10_gap_without_spin_orbit_coupling_eV": 0.56, "spin_orbit_coupling_included": true, "bare_ionisation_energy_eV": 6.74, "bare_electron_affinity_eV": 4.97}, "film": {"formula": "PdSe2", "space_group": "Pbca", "lattice_lengths_A": [5.777, 5.901, 7.745], "face": "(001)", "cells_in_the_ending": 1, "outer_planes_before_relaxing": "Se₂, Pd₂ at 0.7 Å, Se₂ at 1.4 Å", "on_the_relaxed_bare_face": "each element's outermost atom lies at a depth of 0.0 Å for Se and 0.7 Å for Pd", "note": "The lattice lengths are the unstrained crystal's, and the bare levels the strained film's.", "hse06_gap_eV": 0.6, "r2scan_rvv10_gap_without_spin_orbit_coupling_eV": 0.07, "spin_orbit_coupling_included": true, "bare_ionisation_energy_eV": 5.17, "bare_electron_affinity_eV": 4.57}, "fit": "2 cells of PdSe₂(001) on 2 of Ag₃PO₄(100), with [1-10] along [011], in 71.6 Å² and 200 atoms; the film is strained by +3.5% and +1.4% in the plane and −4.6% along its normal", "values": {"valence_offset_eV": 0.92, "conduction_offset_eV": -0.26, "work_of_separation_J_per_m2": 0.7, "shortest_distance_across_A": 2.63, "interface_dipole_eV": -0.66, "alignment": "straddling (type I), with the lower conduction edge in PdSe₂ and the higher valence edge in PdSe₂"}, "standard_errors": {}, "definitions": {"valence_offset_eV": "The film's valence edge less the substrate's.", "conduction_offset_eV": "The film's conduction edge less the substrate's.", "work_of_separation_J_per_m2": "The energy to part the interface into two relaxed slabs, with the film still strained.", "shortest_distance_across_A": "The shortest distance between an atom of the substrate and one of the film.", "interface_dipole_eV": "How far joining raises the film's levels against the substrate's, from where a common vacuum level puts them."}, "search": ["the learned potential PET-MAD, with D3's dispersion, relaxed 32 placings, and has a work of separation of 0.72 J/m² for this one", "Ag₃PO₄(100) is made neutral by a partly filled outer plane, and ends, before relaxing and in 2 cells of its face, in Ag, O₄ at 0.6 Å, Ag₄P₂ at 1.5 Å, O₄ at 2.4 Å", "PdSe₂ ends, before relaxing and in one cell of its face, in Se₂, Pd₂ at 0.7 Å, Se₂ at 1.4 Å"], "other_endings": [], "bonding": "shortest distance across 2.63 Å (Se–Ag, the film's atom first); contacts within 1.17 times their covalent radii and 0.7 Å of both atoms' shortest: Se–Ag 7.0 per nm² at 2.63–3.08 Å, Pd–Ag 1.4 per nm² at 2.90 Å", "structure": {"cell_A": [[5.982, 5.982, 0.0], [-5.982, 5.982, 0.0], [0.0, 0.0, 57.6]], "symbols": "Ag O O O O Ag Ag P Ag Ag P O O O O Ag Ag O O O O Ag Ag P Ag Ag P O O O O Ag Ag O O O O Ag Ag P Ag Ag P O O O O Ag Ag O O O O Ag Ag P Ag Ag P O O O O Ag Ag O O O O Ag Ag P Ag Ag P O O O O Ag Ag O O O O Ag Ag P Ag Ag P O O O O Ag Ag O O O O Ag Ag P Ag Ag P O O O O Ag Ag O O O O Ag Ag P Ag Ag P O O O O Ag Se Se Pd Pd Se Se Se Se Pd Pd Se Se Se Se Pd Pd Se Se Se Se Pd Pd Se Se Se Se Pd Pd Se Se Se Se Pd Pd Se Se Se Se Pd Pd Se Se Se Se Pd Pd Se Se Se Se Pd Pd Se Se Se Se Pd Pd Se Se Se Se Pd Pd Se Se Se Se Pd Pd Se Se", "substrate_atoms": 128, "positions_from_the_learned_potential_A": [[2.97, 5.97, 6.54], [2.2, 4.0, 6.64], [-1.96, 8.13, 6.69], [1.96, 9.79, 6.7], [3.77, 7.93, 6.64], [-0.01, 10.33, 7.63], [0.01, 7.54, 7.62], [-2.92, 8.98, 7.49], [0.11, 4.35, 7.59], [-0.11, 1.56, 7.59], [2.92, 8.94, 7.5], [-2.1, 9.85, 8.52], [2.02, 2.11, 8.27], [-2.01, 3.83, 8.27], [2.1, 8.08, 8.54], [2.99, 5.97, 9.36], [-2.99, 5.97, 8.98], [0.89, 5.08, 9.74], [-0.94, 6.82, 9.73], [-5.04, 5.12, 9.74], [5.09, 6.86, 9.73], [-1.57, 8.96, 10.61], [1.49, 2.96, 10.52], [-5.95, 5.99, 10.63], [-1.59, 3.01, 10.52], [1.47, 8.96, 10.62], [-0.04, 5.95, 10.63], [-0.85, 11.07, 11.53], [0.9, 0.95, 11.51], [-0.91, 5.02, 11.51], [0.84, 6.85, 11.52], [2.99, 5.98, 12.12], [-2.99, 5.98, 12.12], [2.1, 3.88, 12.73], [-2.1, 8.08, 12.73], [-3.88, 3.88, 12.73], [-2.1, 2.1, 12.73], [-0.0, 10.47, 13.62], [0.0, 7.48, 13.62], [2.99, 2.99, 13.62], [-0.0, 4.49, 13.62], [0.0, 1.5, 13.62], [-2.99, 2.99, 13.62], [3.88, 3.88, 14.51], [-3.88, 8.08, 14.51], [-2.1, 3.88, 14.51], [2.1, 8.08, 14.51], [2.99, 5.98, 15.11], [-2.99, 5.98, 15.11], [0.89, 5.09, 15.72], [-0.89, 6.88, 15.72], [-5.09, 5.09, 15.72], [-0.89, 0.89, 15.72], [-1.5, 8.97, 16.61], [1.5, 2.99, 16.61], [0.0, 0.0, 16.61], [-1.5, 2.99, 16.61], [1.5, 8.97, 16.61], [0.0, 5.98, 16.61], [5.09, 5.09, 17.5], [0.89, 0.89, 17.5], [-0.89, 5.09, 17.5], [0.89, 6.88, 17.5], [2.99, 5.98, 18.11], [-2.99, 5.98, 18.11], [2.1, 3.88, 18.71], [-2.1, 8.08, 18.71], [-3.88, 3.88, 18.71], [-2.1, 2.1, 18.71], [-0.0, 10.47, 19.6], [0.0, 7.48, 19.6], [2.99, 2.99, 19.6], [-0.0, 4.49, 19.6], [0.0, 1.5, 19.6], [-2.99, 2.99, 19.6], [3.88, 3.88, 20.49], [-3.88, 8.08, 20.49], [-2.1, 3.88, 20.49], [2.1, 8.08, 20.49], [2.99, 5.98, 21.1], [-2.99, 5.98, 21.1], [0.89, 5.09, 21.7], [-0.89, 6.88, 21.7], [-5.09, 5.09, 21.7], [-0.89, 0.89, 21.7], [-1.5, 8.97, 22.59], [1.5, 2.99, 22.59], [0.0, 0.0, 22.59], [-1.5, 2.99, 22.59], [1.5, 8.97, 22.59], [0.0, 5.98, 22.59], [5.09, 5.09, 23.49], [0.89, 0.89, 23.49], [-0.89, 5.09, 23.49], [0.89, 6.88, 23.49], [2.99, 5.98, 24.09], [-2.99, 5.98, 24.09], [2.08, 3.89, 24.69], [-2.14, 8.07, 24.69], [-3.84, 3.87, 24.7], [3.9, 8.05, 24.7], [0.04, 9.99, 25.51], [0.06, 7.07, 25.56], [3.02, 3.04, 25.6], [0.01, 4.04, 25.56], [0.08, 1.08, 25.56], [-2.95, 2.97, 25.62], [3.96, 3.98, 26.39], [2.17, 2.22, 26.6], [-2.04, 3.89, 26.48], [2.14, 8.11, 26.55], [3.02, 5.96, 27.52], [-3.01, 6.0, 26.9], [0.87, 5.1, 27.58], [-0.87, 6.97, 27.6], [0.89, 10.99, 27.55], [-0.81, 0.94, 27.59], [-1.22, 8.98, 28.61], [1.78, 3.11, 28.69], [0.04, 11.91, 28.47], [-1.23, 2.95, 28.65], [1.77, 9.01, 28.69], [0.03, 6.03, 28.49], [5.03, 5.09, 29.29], [-4.99, 6.79, 29.32], [-0.95, 5.13, 29.31], [0.94, 6.89, 29.36], [-3.03, 5.79, 29.7], [-1.55, 4.97, 51.06], [-4.54, 6.58, 51.06], [-0.83, 1.26, 50.33], [2.17, 4.3, 50.33], [-0.12, 3.59, 49.73], [-3.12, 7.96, 49.73], [-0.07, 0.6, 47.34], [-3.06, 4.98, 47.34], [-0.78, 4.29, 46.7], [-3.77, 7.28, 46.7], [-1.49, 7.96, 46.02], [1.51, 3.59, 46.03], [-1.48, 4.96, 43.67], [-4.47, 6.57, 43.67], [-0.77, 1.29, 43.01], [2.22, 4.28, 43.0], [-0.06, 3.59, 42.33], [-3.06, 7.97, 42.33], [-0.07, 0.61, 39.98], [-3.06, 4.99, 39.98], [-0.78, 4.29, 39.31], [-3.77, 7.28, 39.31], [-1.49, 7.96, 38.63], [1.51, 3.59, 38.64], [-1.48, 4.96, 36.28], [-4.47, 6.57, 36.28], [-0.77, 1.29, 35.62], [2.22, 4.28, 35.62], [-0.06, 3.58, 34.96], [-3.06, 7.97, 34.96], [-0.1, 0.6, 32.59], [-3.05, 4.98, 32.62], [-0.79, 4.29, 31.95], [-3.77, 7.29, 32.06], [-1.53, 8.01, 31.3], [1.48, 3.55, 31.26], [4.43, 4.97, 51.06], [1.44, 6.58, 51.06], [-0.83, 7.25, 50.33], [-3.82, 4.3, 50.33], [-0.12, 9.57, 49.73], [2.86, 7.96, 49.73], [-0.07, 6.58, 47.34], [2.92, 4.98, 47.34], [-0.78, 10.27, 46.7], [2.21, 7.28, 46.7], [-1.49, 1.98, 46.02], [1.51, 9.57, 46.03], [4.5, 4.96, 43.67], [1.52, 6.57, 43.67], [-0.77, 7.27, 43.01], [-3.77, 4.28, 43.0], [-0.06, 9.58, 42.33], [2.92, 7.97, 42.33], [-0.07, 6.59, 39.98], [2.92, 4.99, 39.98], [-0.78, 10.27, 39.31], [2.21, 7.28, 39.31], [-1.49, 1.98, 38.63], [1.51, 9.57, 38.64], [4.5, 4.96, 36.28], [1.52, 6.57, 36.28], [-0.77, 7.27, 35.62], [-3.77, 4.28, 35.62], [-0.07, 9.56, 34.96], [2.93, 7.97, 34.96], [-0.07, 6.58, 32.6], [2.92, 5.0, 32.52], [-0.79, 10.29, 31.91], [2.2, 7.27, 31.93], [-1.53, 2.02, 31.25], [1.48, 9.54, 31.29]], "relaxed_positions_A": [[2.97, 5.97, 6.54], [2.2, 4.0, 6.64], [-1.96, 8.13, 6.69], [1.96, 9.79, 6.7], [3.77, 7.93, 6.64], [-0.01, 10.33, 7.63], [0.01, 7.54, 7.62], [-2.92, 8.98, 7.49], [0.11, 4.35, 7.59], [-0.11, 1.56, 7.59], [2.92, 8.94, 7.5], [-2.1, 9.85, 8.52], [2.02, 2.11, 8.27], [-2.01, 3.83, 8.27], [2.1, 8.08, 8.54], [2.99, 5.97, 9.36], [-2.99, 5.97, 8.98], [0.89, 5.08, 9.74], [-0.94, 6.82, 9.73], [-5.04, 5.12, 9.74], [5.09, 6.86, 9.73], [-1.57, 8.96, 10.61], [1.49, 2.96, 10.52], [-5.95, 5.99, 10.63], [-1.59, 3.01, 10.52], [1.47, 8.96, 10.62], [-0.04, 5.95, 10.63], [-0.85, 11.07, 11.53], [0.9, 0.95, 11.51], [-0.91, 5.02, 11.51], [0.84, 6.85, 11.52], [2.99, 5.98, 12.12], [-2.99, 5.98, 12.12], [2.1, 3.88, 12.73], [-2.1, 8.08, 12.73], [-3.88, 3.88, 12.73], [-2.1, 2.1, 12.73], [0.0, 10.47, 13.62], [0.0, 7.48, 13.62], [2.99, 2.99, 13.62], [0.0, 4.49, 13.62], [0.0, 1.5, 13.62], [-2.99, 2.99, 13.62], [3.88, 3.88, 14.51], [-3.88, 8.08, 14.51], [-2.1, 3.88, 14.51], [2.1, 8.08, 14.51], [2.99, 5.98, 15.11], [-2.99, 5.98, 15.11], [0.89, 5.09, 15.72], [-0.89, 6.88, 15.72], [-5.09, 5.09, 15.72], [-0.89, 0.89, 15.72], [-1.5, 8.97, 16.61], [1.5, 2.99, 16.61], [0.0, 0.0, 16.61], [-1.5, 2.99, 16.61], [1.5, 8.97, 16.61], [0.0, 5.98, 16.61], [5.09, 5.09, 17.5], [0.89, 0.89, 17.5], [-0.89, 5.09, 17.5], [0.89, 6.88, 17.5], [2.99, 5.98, 18.11], [-2.99, 5.98, 18.11], [2.1, 3.88, 18.71], [-2.1, 8.08, 18.71], [-3.88, 3.88, 18.71], [-2.1, 2.1, 18.71], [0.0, 10.47, 19.6], [0.0, 7.48, 19.6], [2.99, 2.99, 19.6], [0.0, 4.49, 19.6], [0.0, 1.5, 19.6], [-2.99, 2.99, 19.6], [3.88, 3.88, 20.49], [-3.88, 8.08, 20.49], [-2.1, 3.88, 20.49], [2.1, 8.08, 20.49], [2.99, 5.98, 21.1], [-2.99, 5.98, 21.1], [0.89, 5.09, 21.7], [-0.89, 6.88, 21.7], [-5.09, 5.09, 21.7], [-0.89, 0.89, 21.7], [-1.5, 8.97, 22.59], [1.5, 2.99, 22.59], [0.0, 0.0, 22.59], [-1.5, 2.99, 22.59], [1.5, 8.97, 22.59], [0.0, 5.98, 22.59], [5.09, 5.09, 23.49], [0.89, 0.89, 23.49], [-0.89, 5.09, 23.49], [0.89, 6.88, 23.49], [2.99, 5.98, 24.09], [-2.99, 5.98, 24.09], [2.08, 3.86, 24.72], [-2.12, 8.07, 24.71], [-3.83, 3.84, 24.71], [3.94, 8.05, 24.73], [0.06, 10.16, 25.51], [0.05, 7.21, 25.58], [3.03, 3.03, 25.62], [-0.01, 4.21, 25.56], [0.13, 1.2, 25.57], [-2.94, 2.95, 25.62], [3.97, 3.97, 26.41], [2.2, 2.18, 26.63], [-2.07, 3.88, 26.52], [2.15, 8.06, 26.54], [3.02, 5.95, 27.43], [-3.02, 5.98, 26.87], [0.85, 5.05, 27.63], [-0.85, 6.96, 27.66], [0.89, 10.93, 27.65], [-0.77, 0.92, 27.61], [-1.31, 8.99, 28.58], [1.7, 3.04, 28.7], [0.03, 11.88, 28.52], [-1.3, 2.94, 28.6], [1.65, 8.9, 28.67], [0.02, 6.01, 28.54], [4.99, 5.09, 29.34], [-5.0, 6.75, 29.4], [-0.97, 5.11, 29.36], [0.95, 6.83, 29.42], [-3.0, 5.88, 29.68], [-1.5, 4.99, 51.04], [-4.49, 6.6, 51.04], [-0.77, 1.29, 50.31], [2.22, 4.33, 50.31], [-0.07, 3.61, 49.71], [-3.07, 7.99, 49.71], [-0.02, 0.62, 47.32], [-3.01, 5.0, 47.32], [-0.73, 4.31, 46.67], [-3.72, 7.3, 46.68], [-1.43, 7.98, 46.0], [1.56, 3.61, 46.01], [-1.43, 4.98, 43.65], [-4.41, 6.6, 43.65], [-0.72, 1.31, 42.98], [2.27, 4.3, 42.98], [-0.01, 3.62, 42.31], [-3.01, 7.99, 42.31], [-0.02, 0.63, 39.96], [-3.01, 5.01, 39.96], [-0.73, 4.31, 39.28], [-3.72, 7.3, 39.29], [-1.43, 7.98, 38.61], [1.56, 3.61, 38.62], [-1.43, 4.98, 36.26], [-4.41, 6.6, 36.26], [-0.72, 1.31, 35.6], [2.27, 4.3, 35.59], [-0.01, 3.61, 34.92], [-3.0, 7.99, 34.92], [-0.08, 0.65, 32.62], [-3.02, 4.99, 32.69], [-0.76, 4.31, 32.0], [-3.74, 7.32, 32.1], [-1.49, 8.02, 31.31], [1.51, 3.57, 31.27], [4.48, 4.99, 51.04], [1.49, 6.6, 51.04], [-0.77, 7.27, 50.31], [-3.76, 4.33, 50.31], [-0.07, 9.59, 49.71], [2.92, 7.99, 49.71], [-0.02, 6.6, 47.32], [2.97, 5.0, 47.32], [-0.73, 10.29, 46.67], [2.27, 7.3, 46.68], [-1.43, 2.0, 46.0], [1.56, 9.59, 46.01], [4.55, 4.98, 43.65], [1.57, 6.6, 43.65], [-0.72, 7.29, 42.98], [-3.72, 4.3, 42.98], [-0.01, 9.6, 42.31], [2.97, 7.99, 42.31], [-0.02, 6.61, 39.96], [2.97, 5.01, 39.96], [-0.73, 10.29, 39.28], [2.27, 7.3, 39.29], [-1.43, 2.0, 38.61], [1.56, 9.59, 38.62], [4.55, 4.98, 36.26], [1.57, 6.6, 36.26], [-0.72, 7.29, 35.6], [-3.72, 4.3, 35.59], [-0.01, 9.59, 34.92], [2.98, 7.99, 34.92], [-0.04, 6.61, 32.64], [2.96, 5.01, 32.55], [-0.76, 10.32, 31.91], [2.23, 7.29, 31.94], [-1.5, 2.05, 31.24], [1.52, 9.58, 31.27]], "largest_force_eV_per_A": 0.051}, "notes_on_the_results": {"warnings": ["Ag₃PO₄'s bare levels, and so the dipole, are those of its partly filled plane, and may be far from a real surface's. So may the line-up, where the crystals hardly bond.", "Alone, the slab of PdSe₂ has states deep in its gap, as a face that isn't fully reconstructed does. Its bare levels, the dipole and the work may therefore be far from a real surface's, and so may the line-up where the crystals hardly bond.", "The comparison with measurements had no search of the whole zone, and took every spin–orbit shift from r²SCAN, so it doesn't test how the edges of PdSe₂ are found here."]}, "run_times": ["structure search with the learned potential PET-MAD and D3 (200 atoms): 661 s on 16 vCPUs (AMD EPYC).", "r²SCAN+rVV10 potentials and edges of a bulk crystal in our DFT code, 2 runs (12 to 16 atoms): 7 to 12 s each on 16 vCPUs (AMD EPYC, Intel Xeon).", "HSE06 band edges of a bulk crystal in our DFT code, 2 runs (12 to 16 atoms): 15 to 19 s each on 16 vCPUs (AMD EPYC).", "r²SCAN+rVV10 relaxation of a slab in our DFT code, 3 runs (72 to 200 atoms): 83 to 1,002 s each on 16 vCPUs (AMD EPYC, Intel Xeon).", "r²SCAN+rVV10 single point of a slab in our DFT code (200 atoms): 482 s on 60 vCPUs (Intel Xeon).", "r²SCAN+rVV10 single point of a slab in our DFT code, 2 runs (72 to 128 atoms): 67 to 162 s each on 16 vCPUs (AMD EPYC).", "HSE06 band edges of Ag₃PO₄, at listed points and over the zone, in our DFT code (16 atoms): 20 s on 16 vCPUs (AMD EPYC).", "HSE06 band edges of PdSe₂, at listed points and over the zone, in our DFT code (12 atoms): 21 s on 16 vCPUs (AMD EPYC).", "HSE06 band edges of PdSe₂ over the zone, without and with spin–orbit coupling, each started from r²SCAN, in our DFT code (12 atoms): 339 s on 16 vCPUs (Intel Xeon)."]}